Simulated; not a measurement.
{"reaction": "Ir(hfac)(CO)2 + Al(CH3)3 → Ir(CH3)(CO)2 + Al(hfac)(CH3)2", "what": "Exchange of ligands in the gas: hfac on Ir changes places with CH3 on the Al of Al(CH3)3.", "abbreviations": {"hfac": "hexafluoroacetylacetonate, C5HO2F6"}, "about": "One reaction of two uncharged molecules in the gas. The first is a precursor for atomic layer or chemical vapour deposition, a fragment of one or the product of its earlier exchanges, and the other a co-reactant, etchant, by-product or radical that it may meet. Such reactions run where doses overlap, and are only analogues of those on a surface. The reaction was listed by rule, so the same pair may react faster in another way, and its molecules may never have been made. Each is taken as a monomer, though some, such as BH3 and many of Al's, dimerise. Formulas show which atoms are joined, and no multiple bonds.", "method": {"program": "PySCF 2.15.1, in Gaussian basis sets with density fitting. Elements beyond Kr have scalar-relativistic core potentials, and lighter ones no relativity.", "search": "The learned potential OrbMol-v2 searched each molecule's shapes, conformers and spins. It sought the path from random guesses with the bonds half made, and by drawing the free molecules together, and followed each saddle down on both sides. Isomers of one complex are taken to interconvert freely.", "structures": "The lowest few forms of each molecule and the lowest path's saddles were relaxed in ωB97X-D3(BJ), in def2-TZVP with def2-SVP on C and H. So were that path's intermediates, and the reactants' complex and the deepest one where the potential binds them by over 34 kJ/mol, in one whole spin. That functional also gave the harmonic vibrations (by finite differences), the dipoles, the Mayer bond orders and the Hirshfeld charges, whose free atoms are spherical, spin-restricted Hartree–Fock ones.", "energies": "Single points on those structures in def2-TZVPD, with no counterpoise correction. ωB97M-V is the main method, and each molecule has the spin that is lowest in it. Open shells are unrestricted, and so is a singlet saddle, pair's complex or molecule with a partly filled d shell, where ωB97X-D3(BJ) finds that lower. Those states were tested for stability only in that functional, from which the others start. The d⁰ molecules of Cr, Ru and Os were tested too, unless a doubt says otherwise, but are taken as open shells only where all four functionals prefer that by 8 kJ/mol or more, since exact exchange favours it. Other singlet molecules are restricted and untested. r²SCAN has no exact exchange, and usually puts barriers too low. Spin–orbit coupling is left out, but for the levels of free O, OH and halogen atoms, which are from separate first-order PBE0 runs in our DFT code.", "thermal_terms": "Ideal gases at 1 bar, of rigid rotors with unscaled harmonic vibrations, each in one conformer. The entropy of modes under about 100 cm⁻¹ is damped by Grimme's formula. All the methods share these terms.", "rates": "Transition-state theory from the free reactants over each saddle, with Eckart's tunnelling. That is in series with their meeting, as hard spheres 5 Å across, and with the products' parting, by detailed balance with such a meeting (or for a single product, with its falling apart at kT/h). They're forward rates, in the limit of high pressure, with any complex in a steady state. An error of 10 kJ/mol changes one eightfold at 300 °C. The shared entropies' error can be tenfold too, and isn't in the spread."}, "known_errors": ["Against measurements on small molecules, ωB97M-V missed three of our five marks. Its reaction enthalpies are off by 7 kJ/mol on average (8%) in 27 cases with no transition metal, which passed, and by 20 (24%) in 14 with one, which missed. Its 16 rates of abstraction are off threefold on average, which passed. Its 12 other rates are off twentyfold, and their changes between like cases by 106%, which missed. The worst are its only two of transition metals: Ti(NMe2)4 with NH3 is ten million times too slow, for no known reason, and Fe(CO)4 with H2, which changes spin, 20,000 times too fast. Its 20 activation energies are off by 7 kJ/mol (42%), which missed. In that order CCSD(T), which lacks that Ti case, is off by 6%, 16%, elevenfold, eightfold and 21%. Four more cases have no calculated rate. Nearly all the rates are of silanes and germanes, and none is of Mo, W, Ru, Rh or Ir, nor of an exchange between centres, a silylation, an addition to an oxo or a transfer of O.", "In 47 random cases with a rate, most of them small, a separate search from other random starts gave one over ten times higher in 1 (2%), by 300,000 times, and over ten times lower in 2.", "DFT refines only the potential's lowest saddle for a stage, unless that fails. "], "molecules": {"Ir(hfac)(CO)2": {"spin": "singlet", "reacting_bonds": ["Ir–O 2.05 Å, order 0.44; summed over that group's 2 donor atoms, 0.88"], "charges_e": ["Ir +0.10"], "dipole_D": 0.32, "symmetry_number": 2}, "Al(CH3)3": {"spin": "singlet", "reacting_bonds": ["Al–C 1.96 Å, order 1.05"], "dipole_D": 0.01, "symmetry_number": 6}, "Ir(CH3)(CO)2": {"spin": "singlet", "reacting_bonds": ["Ir–C 2.06 Å, order 0.90"], "charges_e": ["Ir +0.12"], "dipole_D": 1.87, "symmetry_number": 1}, "Al(hfac)(CH3)2": {"spin": "singlet", "reacting_bonds": ["Al–O 1.88 Å, order 0.62; summed over that group's 2 donor atoms, 1.23"], "charges_e": ["Al +0.52"], "dipole_D": 1.15, "symmetry_number": 2}}, "reaction_enthalpy_at_298_K_kJ_mol": {"ωB97M-V": -16.5, "PW6B95-D3(BJ)": -18.9, "PBE0-D3(BJ)": -17.7, "r²SCAN-D4": -18.3, "range": "2.4 kJ/mol, 13% of their mean size", "signs": "agree"}, "of_which_zero_point_kJ_mol": 0.1, "reaction_entropy_at_298_K_J_mol_K": 12.9, "ωB97M-V_reaction_free_energy_at_1_bar_kJ_mol": {"100 °C": -21.7, "200 °C": -23.7, "300 °C": -25.7, "400 °C": -27.9}, "paths": [{"whole_spin": "singlet", "tries": 192, "path": "The lowest found. A lower one may exist.", "stages": [{"saddle_between": "the reactants' complex and the products' complex, by descents in DFT", "imaginary_mode_cm-1": "116i", "enthalpy_over_the_free_reactants_at_298_K_kJ_mol": {"ωB97M-V": 2.1, "PW6B95-D3(BJ)": 8.8, "PBE0-D3(BJ)": 9.9, "r²SCAN-D4": 5.5, "range": "7.8 kJ/mol, of values near zero", "signs": "agree"}, "of_which_zero_point_kJ_mol": 4.6, "entropy_at_298_K_J_mol_K": -198.1, "parting": ["Ir–O 2.09 Å, order 0.36; summed over that group's 2 donor atoms, 0.53", "Al–C 2.02 Å, order 0.89"], "forming": ["Ir–C 2.60 Å, order 0.21", "Al–O 1.98 Å, order 0.38"], "charge_on_the_first_reactants_atoms_e": 0.2, "structure_Å": "Ir 0.00 0.00 0.00; C -0.51 -0.06 -1.76; O -0.81 -0.11 -2.87; C -0.68 1.72 0.07; O -1.12 2.77 0.11; O 0.60 -2.00 -0.07; C 0.37 -2.89 0.77; C -0.28 -2.79 2.03; H -0.51 -3.71 2.56; C -0.58 -1.59 2.62; O -0.33 -0.40 2.18; C -1.36 -1.61 3.96; F -2.68 -1.59 3.70; F -1.07 -0.54 4.70; F -1.09 -2.71 4.68; C 0.90 -4.30 0.38; F 1.13 -4.39 -0.93; F 0.02 -5.25 0.73; F 2.05 -4.53 1.03; Al 1.30 0.62 2.65; C 2.12 -0.45 4.08; H 1.63 -0.30 5.06; H 2.12 -1.53 3.86; H 3.17 -0.16 4.20; C 0.67 2.45 2.95; H 0.95 3.15 2.15; H 1.09 2.84 3.89; H -0.43 2.50 3.06; C 2.39 0.30 0.98; H 3.15 1.02 1.35; H 2.86 -0.70 1.04; H 2.31 0.57 -0.09"}], "lowest_complexes_found": [{"what": "the products' complex", "enthalpy_over_the_free_reactants_at_298_K_kJ_mol": {"ωB97M-V": -193.5, "PW6B95-D3(BJ)": -186.4, "PBE0-D3(BJ)": -189.7, "r²SCAN-D4": -191.1, "range": "7.1 kJ/mol, 4% of their mean size", "signs": "agree"}, "entropy_at_298_K_J_mol_K": -188.2, "parting": ["Ir–O 3.36 Å, order 0.00", "Al–C 3.03 Å, order 0.12"], "forming": ["Ir–C 2.11 Å, order 0.83", "Al–O 1.87 Å, order 0.68; summed over that group's 2 donor atoms, 1.33"], "other_bonds_between_the_two": ["Ir–Al 2.36 Å, order 0.86", "Ir–C 2.13 Å, order 0.78"], "charge_on_the_first_reactants_atoms_e": -0.02}]}], "rates": {"°C": [100, 200, 300, 400], "log10_rate_constant_cm3_per_molecule_and_s": {"ωB97M-V": [-17.0, -16.8, -16.5, -16.3], "PW6B95-D3(BJ)": [-18.0, -17.5, -17.1, -16.9], "PBE0-D3(BJ)": [-18.1, -17.6, -17.2, -16.9], "r²SCAN-D4": [-17.5, -17.1, -16.8, -16.6], "range": [1.1, 0.8, 0.7, 0.6]}, "ωB97M-V_log10_chance_per_collision": [-7.5, -7.3, -7.1, -6.9], "ωB97M-V_limited_at_300_°C_by": "a saddle", "ωB97M-V_tunnelling_factor_at_the_highest_saddle": [1.0, 1.0, 1.0, 1.0]}, "doubts": ["Some of these results are doubtful; see the notes after them."], "notes_on_the_results": {"doubts": ["Its highest saddle lies below the free reactants in electronic energy, where transition-state theory overstates the rate. No barrier was sought on the way into the complex before it.", "At 100 °C and 1 bar a complex's free energy in ωB97M-V is 101 kJ/mol under both the free reactants' and the products'. So once collisions have cooled it the pair can be held there, and the products may come far more slowly than this rate, which counts only free reactants."]}, "run_times": ["search over shapes, conformers and spins, with the learned potential OrbMol-v2, 4 runs (9 to 23 atoms): 26 to 81 s each on 4 vCPUs (AMD EPYC, Intel Xeon).", "ωB97X-D3(BJ) relaxations and vibrations, and single points in four functionals, in PySCF (19 atoms): 2,594 s on 32 vCPUs (AMD EPYC).", "ωB97X-D3(BJ) relaxations and vibrations, and single points in four functionals, in PySCF (13 atoms): 320 s on 4 vCPUs (AMD EPYC).", "ωB97X-D3(BJ) relaxations and vibrations, and single points in four functionals, in PySCF (9 atoms): 280 s on 8 vCPUs (AMD EPYC).", "ωB97X-D3(BJ) relaxations and vibrations, and single points in four functionals, in PySCF (23 atoms): 3,074 s on 16 vCPUs (AMD EPYC).", "search for a reaction's path, with the learned potential OrbMol-v2, 3 runs (32 atoms): 782 to 2,074 s each on 16 vCPUs (AMD EPYC, Intel Xeon).", "ωB97X-D3(BJ) saddle search and vibrations, and single points in four functionals, in PySCF (32 atoms): 18,663 s on 32 vCPUs (AMD EPYC).", "ωB97X-D3(BJ) relaxation of a complex, its vibrations, and single points in four functionals, in PySCF (32 atoms): 11,979 s on 32 vCPUs (AMD EPYC)."]}